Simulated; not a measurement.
{"property": "ideal tensile strength", "host": "Ru", "host_structure": "hcp", "load": "tension along [0 0 0 1]", "guest": "Cu on 1 of 16 Ru sites", "cell": "Ru15Cu", "series": ["The ideal strength of hcp Ru in tension along [0 0 0 1], with a guest on 1 of 16 Ru sites", "The ideal strength of hcp Ru in tension along [0 0 0 1], by its share of Cu on Ru sites"], "definition": "The crystal is stretched along [0 0 0 1], which is z, with its atoms and the other five stresses relaxed. The x axis is along [2 -1 -1 0]. The guests form an ordered, neutral superlattice, whether or not so much would dissolve. Its planes of guests can set the peak, so a random solution's strength may be quite different. The ideal strength is the first peak of the true stress against the engineering strain, along a path that keeps the cell's periodicity and the symmetry that the load leaves. It is an upper bound for a crystal with no defects, and real ones usually fail far below it.", "method": "r²SCAN, PBEsol and RPBE each relaxed the crystal and followed its own path, in VASP 6.6.1 (a patched build), in a cell of 16 atoms with 486 k-points and Methfessel–Paxton smearing of 0.2 eV. All values are from plane waves to 600 eV and the PAW datasets Ru_sv_GW and Cu_GW. Stresses were corrected for the basis's Pulay stress. An optimiser of ours relaxed whatever the load's symmetry leaves free, until what was left should change the stress by about 1% or 0.02 GPa, though a point, even the peak, can be some 6% high where the crystal is about to give way. The highest point was then nudged, within that symmetry, and relaxed again more tightly. A fall of under 2% or 0.12 GPa isn't counted as a peak. The peak is the highest calculated point, so its strain can be off by half a step, and its stress can be about 2% low. The runs had no spin. With no load, the cell was also relaxed from a shake, which found nothing over 0.015 eV lower. The pure host that it's compared with was followed in the same supercell, with only the symmetry of the guest's site, so that it too can give way by a soft phonon that those allow. The pure host's path, on its own usual k-mesh, was tested near its highest stress, and further back if it was unstable there. The test took the phonons by finite displacements (Phonopy), at the 18 wavevectors of a supercell of 36 atoms with 216 k-points, and long waves in every direction from the elastic constants under that stress. It misses instabilities at other wavevectors, and any that has healed by that strain. Wavevectors are in the conventional cell's reciprocal vectors. There is no spin–orbit coupling, zero-point motion or temperature.", "known_errors": "Values of this sort haven't been checked against measurements. In a sample of cases, a finer k-mesh with less smearing moved most peaks by under 1%, but several metals' by up to 7%. Where a curve pauses, the mesh can also decide whether that pause counts as the first peak, and so change the value severalfold. Single points in a second code, our DFT code, on the same structures gave most peak stresses within 2%, and all over 1 GPa within 6%. A metal's first slope is less certain than its peak. In tests of a metal with a guest, the finer mesh moved changes from the pure host of under 20% by up to 2 percentage points, so a smaller change means little.", "doubts": ["Some of these results are doubtful; see the notes after them."], "peak_stress_GPa": {"r2SCAN": 33.0, "PBEsol": 35.9, "RPBE": 29.5}, "agreement": "The methods span 6.4 GPa, or 20% of their mean size.", "strain_at_the_peak_percent": {"r2SCAN": 12.5, "PBEsol": 12.5, "RPBE": 12.5}, "how_the_path_ends": {"r2SCAN, PBEsol and RPBE": "The stress passes through a smooth peak."}, "earlier_instability": "Whether a distortion that the path forbids sets in earlier wasn't tested. In r²SCAN, in the pure host, the path becomes unstable at about 7.2% strain and 34.7 GPa, which is 65% of its highest stress of 53.2 in its own cell, by a soft phonon at q = (0, 0.333, 0). So the guest's cell may not reach its peak either.", "pure_host_peak_stress_on_the_same_k_points_GPa": {"r2SCAN": 45.5, "PBEsol": 47.7, "RPBE": 39.8}, "change_from_the_pure_host_percent": {"r2SCAN": -27.3, "PBEsol": -24.7, "RPBE": -25.9}, "agreement_on_the_change": "The methods agree on the sign. They span 2.6 percentage points, or 10% of their mean size.", "unstrained_crystal": {"space_group": "P-6m2 (187)", "conventional_cell_to_which_the_indices_refer_as_a_mean_over_the_supercell": {"r2SCAN": {"a_ang": 2.699, "c_ang": 4.252, "gamma": 120.0}, "PBEsol": {"a_ang": 2.687, "c_ang": 4.239, "gamma": 120.0}, "RPBE": {"a_ang": 2.731, "c_ang": 4.307, "gamma": 120.0}}, "volume_that_the_guest_adds_good_to_about_1_r2SCAN_ang3": -1.2, "structure_r2SCAN": {"cell_ang": [[5.399, 0.0, 0.0], [-2.699, 4.675, 0.0], [0.0, 0.0, 8.505]], "atoms_ang": ["Ru 1.336 0.787 3.203", "Ru 0.000 1.558 5.316", "Ru 1.336 0.787 7.428", "Ru -1.351 3.896 1.063", "Ru 0.000 3.101 3.203", "Ru -1.350 3.896 5.316", "Ru 0.000 3.101 7.428", "Ru 2.699 1.560 1.063", "Ru 4.063 0.787 3.203", "Ru 2.699 1.559 5.316", "Ru 4.063 0.787 7.428", "Ru 1.351 3.896 1.063", "Ru 2.699 3.117 3.192", "Ru 1.350 3.896 5.316", "Ru 2.699 3.117 7.439", "Cu 0.000 1.558 1.063"]}}, "path_r2SCAN": {"columns": ["strain_percent", "stress_GPa", "energy_meV_per_atom", "volume_change_percent", "strain_along_x_percent", "strain_along_y_percent", "the_Ru–Ru_bond_that_stretches_most_ang"], "rows": ["0.0 | 0.01 | 0.0 | 0.0 | 0.0 | 0.0 | 2.634", "1.0 | 5.13 | 2.1 | 0.5 | -0.2 | -0.2 | 2.649", "2.5 | 12.3 | 12.9 | 1.3 | -0.6 | -0.6 | 2.672", "5.0 | 22.5 | 48.9 | 2.8 | -1.1 | -1.1 | 2.716", "7.5 | 30.2 | 102.8 | 4.3 | -1.5 | -1.5 | 2.776", "8.8 | 32.3 | 134.3 | 5.0 | -1.7 | -1.7 | 2.838", "10.0 | 32.8 | 167.2 | 5.7 | -2.0 | -2.0 | 2.904", "12.5 | 33.0 | 233.3 | 7.1 | -2.4 | -2.4 | 3.021", "15.0 | 32.6 | 298.6 | 8.5 | -2.9 | -2.9 | 3.115", "17.5 | 32.1 | 362.3 | 10.0 | -3.3 | -3.3 | 3.191"]}, "path_PBEsol_strain_percent_and_stress_GPa": "0.0 -0.03; 1.0 5.29; 2.5 12.7; 5.0 23.3; 7.5 31.5; 10.0 35.2; 12.5 35.9; 15.0 35.8; 17.5 35.1", "path_RPBE_strain_percent_and_stress_GPa": "0.0 0.02; 1.0 4.53; 2.5 10.8; 5.0 19.9; 7.5 26.4; 10.0 29.3; 12.5 29.5; 15.0 29.3; 17.5 28.8", "at_the_highest_stress_r2SCAN": {"space_group": "P-6m2 (187)", "stresses_xx_yy_zz_yz_xz_xy_GPa_tension_positive": [-0.05, -0.05, 33.0, 0.0, 0.0, 0.0], "bonds_in_the_cell_with_their_lengths_unstrained_and_here_ang": ["6 Ru–Ru: 2.63 to 3.02", "6 Ru–Cu: 2.64 to 2.98", "12 Ru–Ru: 2.65 to 2.98", "6 Ru–Ru: 2.62 to 2.68", "12 Ru–Ru: 2.63 to 2.69", "6 Ru–Ru: 2.64 to 2.66", "3 Ru–Ru: 2.70 to 2.69", "4 more sets", "6 Ru–Cu: 2.70 to 2.63", "6 Ru–Ru: 2.73 to 2.65", "6 Ru–Ru: 2.70 to 2.58"], "structure": {"cell_ang": [[5.267, 0.0, 0.0], [-2.634, 4.562, 0.0], [0.0, 0.0, 9.568]], "atoms_ang": ["Ru 1.311 0.764 3.768", "Ru 0.000 1.521 5.980", "Ru 1.311 0.764 8.192", "Ru -1.292 3.816 1.196", "Ru 0.000 3.034 3.768", "Ru -1.343 3.787 5.980", "Ru 0.000 3.034 8.192", "Ru 2.634 1.492 1.196", "Ru 3.956 0.764 3.768", "Ru 2.634 1.550 5.980", "Ru 3.956 0.764 8.192", "Ru 1.292 3.816 1.196", "Ru 2.634 3.041 3.352", "Ru 1.343 3.787 5.980", "Ru 2.634 3.041 8.608", "Cu 0.000 1.521 1.196"]}}, "notes_on_the_results": {"doubts": ["At the highest stress, r²SCAN has a state with moments of up to 0.4 μB that is 5.5 meV an atom lower. On the same structure its stress is about 32.5 GPa, against 33.0 without spin."]}, "run_times": ["r²SCAN relaxation of the crystal, in VASP, 2 runs (2 atoms): 38 to 491 s each on 16 vCPUs (AMD EPYC).", "r²SCAN relaxations of the crystal with its guest, in VASP (16 atoms): 4,754 s on 32 vCPUs (AMD EPYC).", "r²SCAN relaxations along the path, in VASP, 13 runs (16 atoms): 1,267 to 2,031 s each on 32 vCPUs (AMD EPYC, Intel Xeon).", "r²SCAN relaxations along the path, in VASP (2 atoms): 994 s on 16 vCPUs (AMD EPYC).", "r²SCAN phonons and stiffness of the unstrained crystal, in VASP (36 atoms): 9,406 s on 32 vCPUs (AMD EPYC).", "r²SCAN phonons and stiffness of the strained crystal, in VASP, 4 runs (36 atoms): 5,567 to 13,178 s each on 32 vCPUs (AMD EPYC, Intel Xeon).", "r²SCAN relaxation of the crystal, in VASP (16 atoms): 401 s on 32 vCPUs (Intel Xeon).", "r²SCAN single point at the peak, and a trial of moments, in VASP (16 atoms): 952 s on 32 vCPUs (AMD EPYC).", "PBEsol relaxation of the crystal, in VASP, 2 runs (16 atoms): 425 to 642 s each on 32 vCPUs (AMD EPYC).", "PBEsol relaxations along the path, in VASP, 8 runs (16 atoms): 1,206 to 1,646 s each on 32 vCPUs (AMD EPYC, Intel Xeon).", "RPBE relaxation of the crystal, in VASP, 2 runs (16 atoms): 313 to 695 s each on 32 vCPUs (AMD EPYC, Intel Xeon).", "RPBE relaxations along the path, in VASP, 9 runs (16 atoms): 1,167 to 1,871 s each on 32 vCPUs (AMD EPYC, Intel Xeon)."]}